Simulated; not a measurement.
{"formula": "Zr2NiRh5", "space_group": "Pbam", "property": "Bader charges", "method": {"name": "r²SCAN, with Bader's analysis of the density", "program": "our DFT code", "known_error": "In our tests on over 100 crystals, our DFT code's and VASP's mean charges of an element differed by 0.01 e in the median, and by about 0.3 e at most, in perchlorates, where our DFT code's match a calculation with all the electrons."}, "notes": ["A Bader charge is not an oxidation state: in a salt it's usually smaller, and in an alloy it also counts how the atoms share the space.", "Our own script averages the atoms' charges, and gives any maximum of the density on a bond between two like atoms of a non-metal or metalloid to those atoms.", "Electrons between the atoms, as in an electride, count as an atom's unless the density has a maximum there."], "structure": {"cell": {"a": 5.502, "b": 10.99, "c": 3.922}, "sites": [["Zr", "4g", 0.243, 0.3745, 0], ["Ni", "2b", 0, 0, 0.5], ["Rh", "2d", 0, 0.5, 0.5], ["Rh", "4g", 0.2379, 0.1221, 0], ["Rh", "4h", 0.0096, 0.7512, 0.5]], "relaxed_in": "r²SCAN", "starting_structure": "a guess, made by putting other elements into another crystal's structure, and relaxing or resizing it with learned potentials"}, "values": {"mean_charges_e": {"Zr": 1.73, "Ni": -0.25, "Rh": -0.64}, "mean_basin_volumes_Å3": {"Zr": 11.7, "Ni": 12.7, "Rh": 16.5}}, "ground_state": {"method": "r²SCAN", "program": "our DFT code", "energy_above_hull_meV_per_atom": 6, "magnetic_order": "none"}, "run_times": {"this_property": ["Our DFT code, r²SCAN single point with Bader charges (16 atoms, 378 k-points): 19 s on 16 vCPUs (AMD EPYC)."]}}